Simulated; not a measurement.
{"formula": "In7RhGeO8", "space_group": "F-43m", "property": "effective masses", "method": {"name": "r²SCAN without spin–orbit coupling or phonons, as the bare bands' conductivity masses, averaged over each edge's carriers at 300 K", "program": "The DFT code and BoltzTraP2 26.3.1"}, "notes": ["The distance to the next band is the least at one k-point, among the states within 0.1 eV of the edge.", "Spin–orbit coupling on its heavy atoms can change the masses markedly.", "The remaining notes are on the crystal's structure and ground state.", "The gap of an oxide of Zn, Cd, In or tetravalent Sn in r²SCAN is often half the real one."], "caution": "Some of these results are doubtful; see the notes after them.", "structure": {"cell": {"a": 10.143}, "sites": [["In", "4a", 0, 0, 0], ["In", "24g", 0.4994, 0.25, 0.25], ["Rh", "4c", 0.25, 0.25, 0.25], ["Ge", "4b", 0.5, 0.5, 0.5], ["O", "16e", 0.6012, 0.6012, 0.6012], ["O", "16e", 0.8796, 0.8796, 0.8796]], "relaxed_in": "r²SCAN", "starting_structure": "a guess, made by putting other elements into another crystal's structure, and relaxing or resizing it with learned potentials"}, "values": {"electron_mass_mₑ": 0.19, "electron_density_of_states_mass_mₑ": 0.18, "effective_density_of_conduction_states_at_300_K_per_cm3": 1.9e+18, "conduction_bottom_at": "Γ", "distance_to_the_next_conduction_band_eV": 2.49, "hole_mass_mₑ": 4.8, "hole_density_of_states_mass_mₑ": 25, "effective_density_of_valence_states_at_300_K_per_cm3": 3.2e+21, "valence_top_at": "L", "distance_to_the_next_valence_band_eV": 0.0}, "ground_state": {"method": "r²SCAN", "program": "dft", "energy_above_hull_meV_per_atom": 0, "magnetic_order": "none"}, "notes_on_the_results": {"notes": ["Two bands meet at the valence top."], "on_the_method": {"known_error": "We have no test on bands as narrow as its holes', whose masses depend strongly on the functional, and whose real carriers often hop as small polarons."}}, "run_times": {"this_property": ["r²SCAN single point with band energies, 2 runs (17 atoms, 4×4×4 k-mesh): 10 s (bands at 1 k-point) and 13 s (bands at 16 k-points) on 4 vCPUs (AMD EPYC).", "r²SCAN single point with band energies, 5 runs (17 atoms, 4×4×4 k-mesh): from 15 s (bands at 92 k-points) to 42 s (bands at 320 k-points) on 16 vCPUs (AMD EPYC), summing to 2.1 min.", "BoltzTraP2, band interpolation and Boltzmann transport (17 atoms, 4 bands, 439 irreducible k-points): 12 s on 4 vCPUs (AMD EPYC).", "Together these used 36 vCPU-minutes."]}}